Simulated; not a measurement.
{"material": "Cc Cu₂SnS₃(010) on P2₁/c LaTaO₄(001)", "family": "junctions of semiconductors and insulators", "design": {"substrate": "LaTaO4", "film": "Cu2SnS3", "fit": 1}, "method": "One abrupt interface between two stoichiometric slabs in vacuum, at 0 K, with the film strained to the substrate. Indices are on the axes of each space group's standard setting. Each crystal was relaxed beforehand in r²SCAN+rVV10 in VASP. The learned potential PET-MAD ranked its faces and endings, and with D3 chose the arrangement, and but for magnetic metals and some other magnets set the film's thinning and inner displacements and each slab's far face, which DFT holds as they are. r²SCAN+rVV10 in our DFT code (PAW, 480 eV, dipole correction) relaxed up to 6 Å on each side of the interface, and the same atoms of each slab alone, for up to three pairs of endings. The values are those of the pair with the highest work of separation less the cost of its two cuts, which is the potential's less what the bare slabs gain in DFT. Band edges are those of the unstrained bulk crystals in HSE06, plus any spin–orbit shift from r²SCAN in VASP, lined up by the atoms' potentials in each slab's middle, and followed to the interface along any field there.", "check_against_measurements": {"summary": "The valence offsets were compared with published measurements on 103 pairs, whatever face was measured, and the conduction offsets on 40, many of them derived from measured gaps. They were 0.91 and 0.93 eV off (root mean square). Half of the valence offsets were within 0.38 eV, but 19 missed by over 1 eV, and the worst by 3.9 eV. Sorted afterwards, those with a face that is said to be made neutral by a partly filled plane, or with a warning of a field, did no better than predicting no change, and those with a gap of over 6 eV were about 1.2 eV off. The work and the dipole are unchecked. About a fifth of the library was added after this comparison: most of its magnets, ordered alloys and semimetals, every crystal of over 24 atoms, and those with Pr, Nd or a noble gas.", "properties": {"valence offset": {"bar": "missed, with a mean error in a change of 0.92 eV, against a bar of 0.35 and 1.76 for predicting no change", "least_change_taken_as_resolved": "0.95 eV"}, "conduction offset": {"bar": "missed, with a mean error in a change of 0.70 eV, against a bar of 0.35 and 1.42 for predicting no change", "least_change_taken_as_resolved": "0.95 eV"}}}, "known_limit": "Our DFT code often warns that a k-mesh, which is shifted off Γ, lacks the crystal's symmetry. For 107 bulk crystals with that warning, the HSE06 gaps were within 0.1 eV of VASP's. Its effect on the slabs is untested.", "warnings": ["Nothing tests how far the two crystals would react in time, or whether this interface could be grown. Other faces, endings or oxygen contents can give very different values."], "caution": "Some of these results are doubtful; see the notes after them.", "substrate": {"formula": "LaTaO4", "space_group": "P2_1/c", "lattice_lengths_A": [7.617, 5.561, 7.799], "face": "(001)", "cells_in_the_ending": 1, "outer_planes_before_relaxing": "O, La at 0.3 Å, O₂ at 0.8 Å, TaO at 1.2 Å", "on_the_relaxed_bare_face": "each element's outermost atom lies at a depth of 0.0 Å for O, 0.4 Å for La and 1.3 Å for Ta", "hse06_gap_eV": 5.0, "r2scan_rvv10_gap_without_spin_orbit_coupling_eV": 3.98, "spin_orbit_coupling_included": true, "bare_ionisation_energy_eV": 6.78, "bare_electron_affinity_eV": 1.78}, "film": {"formula": "Cu2SnS3", "space_group": "Cc", "lattice_lengths_A": [6.613, 11.466, 6.634], "face": "(010)", "cells_in_the_ending": 1, "outer_planes_before_relaxing": "CuSnS₂, Cu₂S₂ at 1.9 Å", "on_the_relaxed_bare_face": "each element's outermost atom lies at a depth of 0.0 Å for S, 0.7 Å for Cu and 0.7 Å for Sn", "note": "The lattice lengths are the unstrained crystal's, and the bare levels the strained film's.", "hse06_gap_eV": 0.6, "r2scan_rvv10_gap_without_spin_orbit_coupling_eV": 0.04, "spin_orbit_coupling_included": true, "bare_ionisation_energy_eV": 5.59, "bare_electron_affinity_eV": 4.99}, "fit": "2 cells of Cu₂SnS₃(010) on 2 of LaTaO₄(001), with [101] along [100], in 84.7 Å² and 216 atoms; the film is strained by +2.8% and −0.3% in the plane and −1.4% along its normal", "values": {"valence_offset_eV": 3.22, "conduction_offset_eV": -1.18, "work_of_separation_J_per_m2": 0.97, "shortest_distance_across_A": 2.01, "interface_dipole_eV": 2.03, "alignment": "straddling (type I), with the lower conduction edge in Cu₂SnS₃ and the higher valence edge in Cu₂SnS₃"}, "standard_errors": {}, "definitions": {"valence_offset_eV": "The film's valence edge less the substrate's.", "conduction_offset_eV": "The film's conduction edge less the substrate's.", "work_of_separation_J_per_m2": "The energy to part the interface into two relaxed slabs, with the film still strained.", "shortest_distance_across_A": "The shortest distance between an atom of the substrate and one of the film.", "interface_dipole_eV": "How far joining raises the film's levels against the substrate's, from where a common vacuum level puts them."}, "search": ["the learned potential PET-MAD, with D3's dispersion, relaxed 64 placings of 2 pairs of endings, and has a work of separation of 0.97 J/m² for this one", "LaTaO₄ ends, before relaxing and in one cell of its face, in O, La at 0.3 Å, O₂ at 0.8 Å, TaO at 1.2 Å", "Cu₂SnS₃ ends, before relaxing and in one cell of its face, in CuSnS₂, Cu₂S₂ at 1.9 Å"], "other_endings": ["in the same DFT with Cu₂SnS₃ ending in CuS, CuSnS₂ at 2.0 Å (the cut goes through a plane of Cu₂S₂, and leaves it partly filled, with CuS), which ranks 0.42 J/m² behind: valence offset +2.20 eV, conduction offset −2.20 eV, dipole +1.22 eV and work of separation 0.56 J/m², with a bare ionisation energy of 5.80 eV for Cu₂SnS₃ and Cu–O nearest across (its joined cell's furthest atom, of Cu, moved 0.66 Å)"], "bonding": "shortest distance across 2.01 Å (Sn–O, the film's atom first); contacts within 1.17 times their covalent radii and 0.7 Å of both atoms' shortest: Sn–O 3.5 per nm² at 2.01–2.28 Å, Cu–O 1.2 per nm² at 2.06 Å, S–Ta 2.4 per nm² at 2.74–2.80 Å, S–La 2.4 per nm² at 2.81–2.85 Å", "structure": {"cell_A": [[0.0, 7.617, 0.0], [-11.122, 0.0, 0.0], [0.0, 0.0, 53.76]], "symbols": "O La O O Ta O O Ta O O La O O La O O Ta O O Ta O O La O O La O O Ta O O Ta O O La O O La O O Ta O O Ta O O La O O La O O Ta O O Ta O O La O O La O O Ta O O Ta O O La O O La O O Ta O O Ta O O La O O La O O Ta O O Ta O O La O O La O O Ta O O Ta O O La O O La O O Ta O O Ta O O La O Cu S S Sn S Cu Cu S Sn S S Cu Cu S S Sn S Cu Cu S Sn S S Cu Cu S S Sn S Cu Cu S Sn S S Cu Cu S S Sn S Cu Cu S Sn S S Cu Cu S S Sn S Cu Cu S Sn S S Cu Cu S S Sn S Cu Cu S Sn S S Cu Cu S S Sn S Cu Cu S Sn S S Cu Cu S S Sn S Cu Cu S Sn S S Cu", "substrate_atoms": 120, "positions_from_the_learned_potential_A": [[-0.89, 6.21, 6.56], [-4.34, 5.05, 6.94], [-2.9, 2.76, 7.12], [-5.4, 3.07, 7.42], [-4.17, 1.6, 7.86], [-3.31, 7.52, 7.5], [-0.43, 0.77, 8.36], [-1.44, 6.75, 8.24], [-2.75, 5.23, 8.63], [-0.05, 5.52, 8.88], [-1.47, 3.27, 9.12], [-3.57, 1.87, 9.6], [-1.82, 7.11, 10.38], [-4.02, 5.93, 10.68], [-5.51, 3.44, 10.97], [-2.88, 3.9, 11.23], [-4.08, 2.32, 11.55], [-5.05, 0.64, 11.56], [-2.31, 1.58, 12.17], [-1.3, 7.52, 12.24], [-0.09, 5.93, 12.49], [-2.73, 6.33, 12.72], [-1.27, 3.96, 13.04], [-4.64, 2.68, 13.37], [-0.92, 0.3, 14.17], [-4.29, 6.64, 14.51], [-2.84, 4.27, 14.82], [-5.47, 4.67, 15.06], [-4.26, 3.08, 15.3], [-3.25, 1.4, 15.37], [-0.47, 2.35, 15.99], [-1.48, 0.68, 16.06], [-2.69, 6.71, 16.31], [-0.06, 7.1, 16.55], [-1.51, 4.73, 16.86], [-3.7, 3.46, 17.2], [-1.86, 1.07, 17.99], [-4.05, 7.41, 18.33], [-5.51, 5.04, 18.64], [-2.87, 5.44, 18.88], [-4.08, 3.85, 19.12], [-5.09, 2.18, 19.19], [-2.3, 3.11, 19.83], [-1.3, 1.43, 19.85], [-0.09, 7.5, 20.11], [-2.73, 0.23, 20.34], [-1.29, 5.5, 20.68], [-4.61, 4.3, 20.98], [-1.03, 1.73, 21.86], [-4.18, 0.63, 22.14], [-2.77, 5.88, 22.53], [-5.46, 6.38, 22.52], [-4.24, 4.69, 22.96], [-3.27, 3.04, 23.06], [-0.57, 3.88, 23.51], [-1.46, 2.2, 23.69], [-2.79, 0.7, 24.12], [-0.16, 0.99, 24.28], [-1.34, 6.29, 24.47], [-4.33, 5.38, 24.71], [-6.45, 6.21, 6.56], [-9.9, 5.05, 6.94], [-8.47, 2.76, 7.12], [-10.96, 3.07, 7.42], [-9.73, 1.6, 7.86], [-8.87, 7.52, 7.5], [-5.99, 0.77, 8.36], [-7.0, 6.75, 8.24], [-8.31, 5.23, 8.63], [-5.61, 5.52, 8.88], [-7.03, 3.27, 9.12], [-9.13, 1.87, 9.6], [-7.38, 7.11, 10.38], [-9.58, 5.93, 10.68], [-11.07, 3.44, 10.97], [-8.45, 3.9, 11.23], [-9.64, 2.32, 11.55], [-10.61, 0.64, 11.56], [-7.87, 1.58, 12.17], [-6.86, 7.52, 12.24], [-5.65, 5.93, 12.49], [-8.29, 6.33, 12.72], [-6.83, 3.96, 13.04], [-10.2, 2.68, 13.37], [-6.48, 0.3, 14.17], [-9.85, 6.64, 14.51], [-8.4, 4.27, 14.82], [-11.03, 4.67, 15.06], [-9.82, 3.08, 15.3], [-8.81, 1.4, 15.37], [-6.03, 2.35, 15.99], [-7.04, 0.68, 16.06], [-8.25, 6.71, 16.31], [-5.62, 7.1, 16.55], [-7.07, 4.73, 16.86], [-9.26, 3.46, 17.2], [-7.42, 1.07, 17.99], [-9.61, 7.41, 18.33], [-11.07, 5.04, 18.64], [-8.43, 5.44, 18.88], [-9.64, 3.85, 19.12], [-10.65, 2.18, 19.19], [-7.87, 3.12, 19.86], [-6.87, 1.43, 19.85], [-5.68, 7.5, 20.07], [-8.29, 0.28, 20.42], [-6.8, 5.49, 20.7], [-10.19, 4.21, 21.03], [-6.39, 1.81, 21.86], [-9.81, 0.58, 22.29], [-8.35, 5.76, 22.6], [-11.02, 6.24, 22.56], [-9.83, 4.64, 22.94], [-8.78, 3.01, 23.15], [-6.14, 3.99, 23.42], [-6.98, 2.22, 23.63], [-7.98, 0.6, 23.78], [-5.5, 1.26, 24.54], [-6.72, 6.25, 24.44], [-9.98, 5.3, 24.82], [-0.64, 3.02, 46.48], [-10.68, 1.19, 47.15], [-10.68, 4.82, 47.2], [-0.63, 6.81, 46.47], [-8.09, 6.85, 45.28], [-3.82, 4.95, 45.25], [-3.9, 1.16, 45.24], [-2.56, 6.87, 45.06], [-1.02, 3.15, 43.4], [-10.76, 1.05, 43.35], [-10.67, 5.06, 43.28], [-1.04, 6.81, 43.33], [-3.8, 1.11, 41.42], [-2.32, 6.97, 41.38], [-7.96, 6.76, 41.31], [-3.78, 5.05, 41.29], [-10.82, 4.96, 39.64], [-0.96, 6.87, 39.54], [-6.52, 6.87, 39.48], [-10.81, 1.15, 39.39], [-9.34, 5.05, 37.74], [-2.4, 6.76, 37.71], [-7.88, 6.97, 37.64], [-9.37, 1.1, 37.6], [-1.02, 3.01, 35.76], [-10.66, 1.26, 35.72], [-10.74, 4.86, 35.66], [-1.0, 6.95, 35.63], [-8.04, 6.86, 33.98], [-3.74, 4.96, 33.88], [-3.74, 1.15, 33.83], [-2.47, 6.86, 33.73], [-1.0, 3.14, 32.09], [-10.74, 1.05, 32.06], [-10.66, 5.06, 31.99], [-1.03, 6.81, 31.94], [-3.9, 1.11, 30.0], [-2.38, 7.01, 30.19], [-7.96, 6.76, 30.06], [-3.79, 5.07, 29.97], [-10.96, 4.91, 28.35], [-0.9, 6.9, 28.43], [-6.3, 6.88, 28.26], [-10.89, 1.22, 28.13], [-9.28, 4.97, 26.66], [-2.57, 6.87, 26.9], [-8.05, 7.03, 26.83], [-9.07, 1.41, 26.86], [-6.2, 6.83, 46.48], [-5.12, 5.0, 47.15], [-5.12, 1.02, 47.2], [-6.19, 3.0, 46.47], [-2.52, 3.04, 45.28], [-9.38, 1.14, 45.25], [-9.46, 4.97, 45.24], [-8.13, 3.07, 45.06], [-6.58, 6.96, 43.4], [-5.19, 4.86, 43.35], [-5.11, 1.25, 43.28], [-6.61, 3.0, 43.33], [-9.36, 4.91, 41.42], [-7.88, 3.16, 41.38], [-2.39, 2.95, 41.31], [-9.34, 1.24, 41.29], [-5.26, 1.15, 39.64], [-6.52, 3.06, 39.54], [-0.96, 3.06, 39.48], [-5.25, 4.96, 39.39], [-3.78, 1.24, 37.74], [-7.96, 2.95, 37.71], [-2.32, 3.16, 37.64], [-3.81, 4.91, 37.6], [-6.58, 6.82, 35.76], [-5.1, 5.06, 35.72], [-5.18, 1.05, 35.66], [-6.56, 3.14, 35.63], [-2.48, 3.05, 33.98], [-9.3, 1.16, 33.88], [-9.3, 4.96, 33.83], [-8.03, 3.06, 33.73], [-6.56, 6.95, 32.09], [-5.18, 4.85, 32.06], [-5.1, 1.25, 31.99], [-6.59, 3.01, 31.94], [-9.4, 4.91, 30.08], [-7.88, 3.18, 30.06], [-2.45, 2.95, 30.01], [-9.33, 1.26, 29.98], [-5.22, 1.22, 28.15], [-6.59, 2.99, 28.2], [-1.16, 3.03, 28.09], [-5.3, 4.88, 28.1], [-3.9, 1.13, 25.99], [-7.78, 3.07, 26.19], [-2.34, 3.06, 26.13], [-3.6, 4.89, 26.58]], "relaxed_positions_A": [[-0.89, 6.21, 6.56], [-4.34, 5.05, 6.94], [-2.9, 2.76, 7.12], [-5.4, 3.07, 7.42], [-4.17, 1.6, 7.86], [-3.31, 7.52, 7.5], [-0.43, 0.77, 8.36], [-1.44, 6.75, 8.24], [-2.75, 5.23, 8.63], [-0.05, 5.52, 8.88], [-1.47, 3.27, 9.12], [-3.57, 1.87, 9.6], [-1.82, 7.11, 10.38], [-4.02, 5.93, 10.68], [-5.51, 3.44, 10.97], [-2.88, 3.9, 11.23], [-4.08, 2.32, 11.55], [-5.05, 0.64, 11.56], [-2.31, 1.58, 12.17], [-1.3, 7.52, 12.24], [-0.09, 5.93, 12.49], [-2.73, 6.33, 12.72], [-1.27, 3.96, 13.04], [-4.64, 2.68, 13.37], [-0.92, 0.3, 14.17], [-4.29, 6.64, 14.51], [-2.84, 4.27, 14.82], [-5.47, 4.67, 15.06], [-4.26, 3.08, 15.3], [-3.25, 1.4, 15.37], [-0.47, 2.35, 15.99], [-1.48, 0.68, 16.06], [-2.69, 6.71, 16.31], [-0.06, 7.1, 16.55], [-1.51, 4.73, 16.86], [-3.7, 3.46, 17.2], [-1.86, 1.07, 17.99], [-4.05, 7.41, 18.33], [-5.51, 5.04, 18.64], [-2.87, 5.44, 18.88], [-4.08, 3.85, 19.12], [-5.09, 2.18, 19.19], [-2.29, 3.11, 19.82], [-1.3, 1.43, 19.86], [-0.09, 7.49, 20.11], [-2.73, 0.24, 20.35], [-1.29, 5.49, 20.68], [-4.61, 4.28, 20.98], [-1.02, 1.75, 21.86], [-4.19, 0.63, 22.15], [-2.77, 5.85, 22.54], [-5.45, 6.36, 22.53], [-4.24, 4.68, 22.97], [-3.27, 3.03, 23.07], [-0.58, 3.88, 23.53], [-1.46, 2.19, 23.69], [-2.76, 0.68, 24.1], [-0.14, 0.99, 24.27], [-1.33, 6.29, 24.47], [-4.35, 5.36, 24.72], [-6.45, 6.21, 6.56], [-9.9, 5.05, 6.94], [-8.47, 2.76, 7.12], [-10.96, 3.07, 7.42], [-9.73, 1.6, 7.86], [-8.87, 7.52, 7.5], [-5.99, 0.77, 8.36], [-7.0, 6.75, 8.24], [-8.31, 5.23, 8.63], [-5.61, 5.52, 8.88], [-7.03, 3.27, 9.12], [-9.13, 1.87, 9.6], [-7.38, 7.11, 10.38], [-9.58, 5.93, 10.68], [-11.07, 3.44, 10.97], [-8.45, 3.9, 11.23], [-9.64, 2.32, 11.55], [-10.61, 0.64, 11.56], [-7.87, 1.58, 12.17], [-6.86, 7.52, 12.24], [-5.65, 5.93, 12.49], [-8.29, 6.33, 12.72], [-6.83, 3.96, 13.04], [-10.2, 2.68, 13.37], [-6.48, 0.3, 14.17], [-9.85, 6.64, 14.51], [-8.4, 4.27, 14.82], [-11.03, 4.67, 15.06], [-9.82, 3.08, 15.3], [-8.81, 1.4, 15.37], [-6.03, 2.35, 15.99], [-7.04, 0.68, 16.06], [-8.25, 6.71, 16.31], [-5.62, 7.1, 16.55], [-7.07, 4.73, 16.86], [-9.26, 3.46, 17.2], [-7.42, 1.07, 17.99], [-9.61, 7.41, 18.33], [-11.07, 5.04, 18.64], [-8.43, 5.44, 18.88], [-9.64, 3.85, 19.12], [-10.65, 2.18, 19.19], [-7.87, 3.11, 19.85], [-6.87, 1.42, 19.86], [-5.68, 7.49, 20.07], [-8.29, 0.28, 20.42], [-6.81, 5.48, 20.7], [-10.21, 4.2, 21.03], [-6.38, 1.81, 21.85], [-9.82, 0.56, 22.28], [-8.35, 5.73, 22.6], [-11.03, 6.23, 22.57], [-9.84, 4.62, 22.95], [-8.8, 2.98, 23.14], [-6.15, 3.97, 23.39], [-6.98, 2.2, 23.63], [-7.95, 0.57, 23.75], [-5.5, 1.25, 24.52], [-6.73, 6.24, 24.44], [-9.96, 5.26, 24.82], [-0.65, 3.03, 46.52], [-10.69, 1.2, 47.18], [-10.69, 4.83, 47.23], [-0.64, 6.81, 46.51], [-8.1, 6.85, 45.31], [-3.83, 4.96, 45.29], [-3.91, 1.17, 45.28], [-2.57, 6.88, 45.1], [-1.03, 3.16, 43.43], [-10.76, 1.06, 43.39], [-10.68, 5.07, 43.31], [-1.05, 6.82, 43.36], [-3.81, 1.11, 41.45], [-2.33, 6.98, 41.41], [-7.97, 6.77, 41.35], [-3.79, 5.06, 41.32], [-10.83, 4.97, 39.68], [-0.97, 6.88, 39.57], [-6.53, 6.87, 39.52], [-10.82, 1.16, 39.42], [-9.35, 5.06, 37.78], [-2.41, 6.77, 37.75], [-7.89, 6.97, 37.68], [-9.38, 1.11, 37.63], [-1.03, 3.02, 35.8], [-10.67, 1.26, 35.76], [-10.75, 4.87, 35.69], [-1.01, 6.96, 35.67], [-8.05, 6.87, 34.02], [-3.75, 4.97, 33.92], [-3.75, 1.16, 33.86], [-2.48, 6.87, 33.77], [-1.01, 3.15, 32.12], [-10.75, 1.05, 32.09], [-10.67, 5.07, 32.02], [-1.03, 6.82, 31.98], [-3.9, 1.09, 30.06], [-2.36, 7.01, 30.2], [-7.97, 6.76, 30.08], [-3.8, 5.07, 30.0], [-10.95, 4.9, 28.36], [-0.89, 6.9, 28.44], [-6.34, 6.89, 28.31], [-10.89, 1.22, 28.16], [-9.26, 4.92, 26.68], [-2.59, 6.86, 26.91], [-8.07, 7.01, 26.83], [-9.1, 1.4, 26.85], [-6.21, 6.84, 46.52], [-5.13, 5.01, 47.18], [-5.13, 1.02, 47.23], [-6.2, 3.01, 46.51], [-2.53, 3.05, 45.31], [-9.39, 1.15, 45.29], [-9.47, 4.98, 45.28], [-8.14, 3.07, 45.1], [-6.59, 6.97, 43.43], [-5.2, 4.87, 43.39], [-5.12, 1.26, 43.31], [-6.62, 3.01, 43.36], [-9.37, 4.92, 41.45], [-7.89, 3.17, 41.41], [-2.4, 2.96, 41.35], [-9.35, 1.25, 41.32], [-5.27, 1.16, 39.68], [-6.53, 3.07, 39.57], [-0.97, 3.06, 39.52], [-5.26, 4.97, 39.42], [-3.79, 1.25, 37.78], [-7.97, 2.96, 37.75], [-2.33, 3.17, 37.68], [-3.82, 4.92, 37.63], [-6.59, 6.83, 35.8], [-5.11, 5.07, 35.76], [-5.18, 1.06, 35.69], [-6.57, 3.15, 35.67], [-2.49, 3.06, 34.02], [-9.31, 1.16, 33.92], [-9.31, 4.97, 33.86], [-8.04, 3.06, 33.77], [-6.57, 6.96, 32.12], [-5.19, 4.86, 32.09], [-5.11, 1.26, 32.02], [-6.6, 3.01, 31.98], [-9.39, 4.92, 30.13], [-7.88, 3.19, 30.08], [-2.46, 2.95, 30.04], [-9.34, 1.27, 30.03], [-5.22, 1.22, 28.19], [-6.59, 2.99, 28.22], [-1.17, 3.03, 28.13], [-5.3, 4.88, 28.13], [-3.91, 1.12, 26.03], [-7.76, 3.03, 26.19], [-2.33, 3.05, 26.14], [-3.62, 4.86, 26.58]], "largest_force_eV_per_A": 0.017}, "notes_on_the_results": {"warnings": ["r²SCAN all but closes Cu₂SnS₃'s gap, so its edges are less sure."]}, "run_times": ["structure search with the learned potential PET-MAD and D3 (216 atoms): 611 s on 16 vCPUs (AMD EPYC).", "r²SCAN+rVV10 potentials and edges of a bulk crystal in our DFT code, 2 runs (12 to 24 atoms): 8 to 27 s each on 16 vCPUs (AMD EPYC, Intel Xeon).", "HSE06 band edges of a bulk crystal in our DFT code (24 atoms): 14 s on 60 vCPUs (AMD EPYC).", "HSE06 band edges of a bulk crystal in our DFT code (12 atoms): 27 s on 16 vCPUs (AMD EPYC).", "r²SCAN+rVV10 relaxation of a slab in our DFT code, 5 runs (96 to 216 atoms): 112 to 1,391 s each on 16 vCPUs (Intel Xeon).", "r²SCAN+rVV10 single point of a slab in our DFT code, 5 runs (96 to 216 atoms): 78 to 699 s each on 16 vCPUs (Intel Xeon)."]}